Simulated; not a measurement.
{"property": "how strain changes a point defect's energies", "host": "wurtzite GaN", "formula": "GaN", "defect": "Zn on a site of Ga paired with an interstitial Li", "symbol": "Zn_Ga–Li_i", "method": "Plane-wave PAW DFT, in a supercell of 156 sites with one k-point away from Γ, Gaussian smearing of 0.01 eV and no symmetry, at 0 K and without vibrations, dispersion or spin–orbit coupling. Each charge starts from its own lowest site, structure and spin, which a search of many sites, rebonded shapes and random moves had found in r²SCAN and HSE06, without strain and with an older build. HSE06 relaxed the atoms to 0.005 eV/Å without strain, and to 0.01 at each strain of the series. DD-r²SCAN and r²SCAN each moved the atoms again, without strain. Each method has its own lattice and elastic constants, and its cutoff's middle is 510 eV in HSE06, 570 eV in DD-r²SCAN and 570 eV in r²SCAN. DD-r²SCAN is a dielectric-dependent global hybrid on r²SCAN, whose 18.4% of exact exchange is the inverse of r²SCAN's optical permittivity. G₀W₀ gives only the slope of the host's gap, on r²SCAN's orbitals and lattice and among 6×6×2 k-points, and warned that its gap or screening isn't converged. Each relaxed cell was searched for lower electronic states. A strained one starts from the unstrained structure and magnetic order, so another form may come lower under strain. Dipoles come from the stress less the perfect supercell's, averaged over the defect's own symmetry.", "known_error": "Against measurements, and as a share of their mean size, HSE06 missed the volumes of 12 dopants in Si, Ge, GaAs and diamond by 20% on average, the pressure shifts of 16 levels in Si, Ge, GaAs and InP by 19%, and the traceless dipoles of 6 defects in Si and diamond by 26%, with every clear sign right. Most of those levels' shifts are largely the band's own. No other host was checked, and so no oxide or nitride.", "definitions": "Strain and stress are positive in tension. The conventional cell's a lies along x and its b in the plane of x and y, and tensors are listed as xx, yy, zz, yz, xz and xy. The elastic dipole is minus the formation energy's slope in the strain, with the atoms' chemical potentials fixed. The relaxation volume is that energy's slope in the pressure, where 1 Å³ is 6.24 meV/GPa. It's the crystal's change of volume at a fixed number of sites. An atom's listed neighbours are only its nearest, and may leave out bonds that are over about a tenth longer. Under biaxial strain the crystal is a film on the named plane with a free face, and under uniaxial stress a bar along the named direction with free sides, both by linear elasticity. Slopes are for the printed orientation under each equivalent plane or direction. The series takes at each sign the one that lowers the energy most, as if the defect could turn. The values hold only for the printed form and its copies under the host's symmetry. Any form on an unlike site or along an unlike bond (basal instead of along c, or the reverse) wasn't strained, though it can lie close in energy and have slopes of the other sign.", "notes": [], "host_crystal": {"space_group": "P6_3mc", "a_b_c_Å": {"HSE06": [3.185, 3.185, 5.178], "DD-r²SCAN": [3.171, 3.171, 5.157], "r²SCAN": [3.184, 3.184, 5.184]}, "volume_per_atom_Å3": {"HSE06": 11.37, "DD-r²SCAN": 11.23, "r²SCAN": 11.38}, "bulk_modulus_GPa": {"HSE06": 199, "DD-r²SCAN": 209, "r²SCAN": 196}, "elastic_constants_in_HSE06_GPa": {"C11": 368, "C12": 134, "C13": 96, "C33": 402, "C44": 101, "C66": 117}, "band_gap_eV": {"HSE06": 3.22, "DD-r²SCAN": 3.81, "r²SCAN": 2.37}, "gap_under_pressure_meV_per_GPa": {"HSE06": 38.6, "DD-r²SCAN": 37.6, "r²SCAN": 35.7, "G₀W₀": 46.2}}, "states": [{"charge": 0, "net_spin_μB": 0, "structure_in_HSE06": {"point_group_within_0.1_Å": "m", "in_words": "One Zn has 4 N at 1.94 to 2.12 Å and 1 Li at 2.24 Å, and lies 0.17 Å from a site of Ga, which in the perfect crystal has 4 neighbours at a mean 1.95 Å. One Li lies between the sites, with 3 N at 1.93 to 2.02 Å, 1 Zn at 2.24 Å and 5 Ga at 2.32 to 2.49 Å.", "nearest_atoms_Å": ["Zn -0.82 0.47 -0.60", "Li 0.82 -0.47 0.61", "N -0.66 0.38 1.50", "N -2.41 1.39 -1.20", "N 2.46 0.38 1.42", "N 0.89 -2.32 1.42", "N 0.96 1.32 -1.14", "N -0.67 -1.49 -1.14", "Ga 2.58 0.45 -0.59", "Ga 0.90 -2.46 -0.59", "Ga -0.76 -1.46 2.14", "Ga 0.88 1.38 2.14", "Ga 2.53 -1.46 2.12"]}, "Bader_charges_and_volumes_in_HSE06": "Zn +1.08 e and 10.2 Å³; Li +0.85 e and 2.5 Å³; the perfect host's Ga +1.69 e and 9.1 Å³; the perfect host's N -1.69 e and 13.7 Å³", "elastic_dipole_eV": {"HSE06": [7.6, 7.2, 6.7, 0.2, -0.4, -0.4], "DD-r²SCAN": [7.8, 7.4, 6.7, 0.2, -0.4, -0.4], "r²SCAN": [7.5, 7.0, 6.5, 0.2, -0.4, -0.4]}, "relaxation_volume_Å3": {"HSE06": 5.7, "DD-r²SCAN": 5.6, "r²SCAN": 5.7}, "slopes_of_the_formation_energy": {"meV_per_%_of_biaxial_strain": {"(0 0 1)": {"HSE06": -116, "DD-r²SCAN": -120, "r²SCAN": -114}}, "meV_per_%_of_strain_under_uniaxial_stress": {"[1 0 0], [0 1 0]": {"HSE06": -42, "DD-r²SCAN": -43, "r²SCAN": -41}, "[1 1 0]": {"HSE06": -34, "DD-r²SCAN": -34, "r²SCAN": -33}}}}], "agreement_of_the_methods": "Each of the defect's volumes and slopes has 3 methods. Of the 4 that aren't close to zero, they agree on every sign, and their range is a median 4% of the largest size.", "series_in_HSE06": {"hydrostatic_pressure": {"volume_change_%": [-1.5, 0.0, 1.5], "pressure_GPa": [3.09, 0.0, -2.88], "band_gap_eV": [3.341, 3.225, 3.11], "charge_0": {"change_in_formation_energy_meV": [108, 0, -106], "mean_distance_from_Zn_to_its_4_nearest_N_Å": [2.022, 2.034, 2.047], "mean_distance_from_Li_to_its_3_nearest_N_Å": [1.984, 1.99, 1.997]}}, "biaxial_strain_on_(0 0 1)": {"strain_%": [-2.0, -1.0, 0.0, 1.0, 2.0], "stress_GPa": [-9.77, -4.71, 0.0, 4.37, 8.4], "volume_change_per_unit_strain": 1.52, "band_gap_eV": [3.321, 3.282, 3.225, 3.094, 2.944], "charge_0": {"change_in_formation_energy_meV": [233, 116, 0, -115, -230], "mean_distance_from_Zn_to_its_4_nearest_N_Å": [2.01, 2.022, 2.034, 2.047, 2.06], "mean_distance_from_Li_to_its_3_nearest_N_Å": [1.95, 1.97, 1.99, 2.011, 2.033]}}, "uniaxial_stress_along_[1 0 0]_unless_another_is_named": {"strain_%": [-1.0, 0.0, 1.0], "stress_GPa": [-3.15, 0.0, 3.02], "volume_change_per_unit_strain": 0.52, "band_gap_eV": [3.206, 3.225, 3.166], "charge_0": {"direction": ["[1 1 0]", null, "[1 0 0]"], "change_in_formation_energy_meV": [33, 0, -42], "mean_distance_from_Zn_to_its_4_nearest_N_Å": [2.031, 2.034, 2.039], "mean_distance_from_Li_to_its_3_nearest_N_Å": [1.986, 1.99, 1.999]}}}, "run_times": ["HSE06 relaxation and search for lower states of the perfect supercell, in the DFT code (156 atoms): 30 s on one H200.", "HSE06 relaxation and search for lower states, in the DFT code (157 atoms): 30 s on one H100.", "HSE06 relaxations and searches for lower states under strain of the perfect supercell, in the DFT code, 3 runs (156 atoms): 46 to 88 s each on one H200.", "HSE06 relaxations and searches for lower states under strain of the perfect supercell, in the DFT code (156 atoms): 52 s on one H100.", "HSE06 relaxations and searches for lower states under strain, in the DFT code (157 atoms): 186 s on one H100.", "DD-r²SCAN relaxation and search for lower states of the perfect supercell, in the DFT code (156 atoms): 40 s on one H200.", "DD-r²SCAN relaxation and search for lower states, in the DFT code (157 atoms): 45 s on one H100.", "r²SCAN relaxation and search for lower states of the perfect supercell, in the DFT code (156 atoms): 181 s on 8 vCPUs (AMD EPYC).", "r²SCAN relaxation and search for lower states, in the DFT code (157 atoms): 165 s on 8 vCPUs (AMD EPYC 9755)."]}